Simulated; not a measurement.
{"property": "local vibrational modes of a defect", "host": "β-Ga₂O₃", "formula": "Ga2O3", "defect": "an interstitial N", "symbol": "N_i", "charge": "+2", "space_group_of_the_host": "C2/m", "series": ["Local modes of an interstitial atom in β-Ga₂O₃", "Local modes of N_i in β-Ga₂O₃, by charge", "Local modes of N_i(+2) across hosts"], "method": "Every value is calculated by DFT, and not measured, in the plane-wave PAW program VASP 6.6.1, and is in the meta-GGA r²SCAN unless it's under another method's name. The cell has 80 sites, on the lattice of r²SCAN in our DFT code, with one mean-value k-point, a cutoff of 500 eV and the PAW files Ga_d_GW, N_GW_new and O_GW_new. Its charge has a uniform background, and its forces no correction for that. Each run began with a rough one in PBEsol, from neutral atoms, whose mismatch in charge can set off a BRMIX warning there. The form and spin that it starts from were the lowest at this charge in HSE06, in a search of many sites, shapes and spins in our DFT code, in which this charge is stable for some Fermi levels. That leaves out states whose carrier spreads into the host's bands. Such a search misses a lower form in about 4% of cases. r²SCAN relaxed that start, and moved the light atom (N#1) by ±0.02 Å along three axes. The other force constants began as the perfect supercell's in r²SCAN, with guessed springs for new bonds. Those that a local mode needs were then calculated, by further moves along it, until at least 95% of it lay along calculated moves. That analysis is by our own code. To compare methods, the screened hybrid HSE06 and the GGAs PBEsol and RPBE were each set to relax the defect in that cell, and to move it there along the highest of those modes, up to three (only the highest of a degenerate set), allowing for a small change in their shape. All keep that one lattice. Each method's own would change its values. There is no dispersion term, spin–orbit coupling, temperature or zero-point expansion of the lattice.", "lab_check": "For modes of heavier atoms, r²SCAN passed a check against 45 measured lines in semiconductors, with none in an oxide. It found no mode for one. Its harmonic values of the rest were 2.0% off on average and 9% at worst, and its changes between defects in one host were 8% off, with the right sign in 269 of the 270 that were over 3%. HSE06 was about 2% off, and PBEsol and RPBE 3 to 4% too low. Over both H and heavier atoms, 45 isotope shifts were 4.6% off. Most of the measured lines were read in abstracts, reviews and tables, and no mode in a gap of the host's bands was among them.", "known_error": "In 95 defects in oxides, nitrides and other crystals with wide gaps, a cell of about twice this size changed local modes by 0.5% on average and 2.6% at most, but for one that relaxed otherwise. A 2×2×2 k-mesh changed those of about 120 defects by 0.2% on average and 3% at most. Harder PAW files at 950 eV changed 115 defects' modes by 0.5% on average and 7% at most. Moving every atom changed three defects' by at most 0.2%. A mode near a band's edge can count as local in one cell and not in another, and one can be missed if it's weakly localised, above all in a gap, or if it lies mostly on a displaced neighbour. Under 1,000 cm⁻¹ HSE06's values, which come from its forces, are now and then rough. ", "definitions": "A local mode here lies outside the perfect crystal's phonon bands (over 1% above their top, or in a gap and 2.5% clear of them), and has at least 30% of its kinetic energy on the light atoms and their neighbours. The defect's other atoms may have modes of their own, which are given apart, and only where they were calculated and lie over 2% above the bands. The point group is that of the atoms within about 3 Å of the defect, to 0.05 Å. Modes that it makes degenerate are given as one, at their mean, since the cell's shape and its k-points can split them, and can lower the point group too. Wavenumbers are harmonic unless they're called anharmonic, and are for each element's commonest isotope. Whether a mode shows in infrared absorption or Raman scattering isn't calculated. A light atom's force constants and own wavenumbers are with every other atom held, along its three principal axes, and aren't lines of a spectrum. Its quartiles are those of the wavenumbers among which its kinetic energy along that axis is shared once all atoms move. Inside the host's bands these are rough, since they rest mostly on the perfect crystal's force constants, and are no sharp lines. A small v is a vacancy.", "structure_in_r²SCAN": {"shape": "One N lies between the sites, with 2 O at 1.30 to 1.39 Å and 1 Ga at 2.00 Å. Of the host's other atoms, these have drawn apart: Ga–O from 1.83 to 2.73 Å and Ga–O from 1.94 to 2.71 Å.", "point_group": "C1", "atoms_Å": {"N#1": "0.000 0.000 0.000", "O#2": "0.367 -0.466 -1.152", "O#3": "-1.299 0.483 0.053", "Ga#4": "1.293 -0.570 1.417"}, "largest_force_left_eV/Å": 0.007}, "electrons_in_r²SCAN": {"net_spin_μB": 1, "moments_in_the_atoms'_spheres_μB": {"N#1": 0.52, "O#2": 0.13, "O#3": 0.1}, "least_gap_within_one_spin_at_the_k_point_eV": 2.88, "energies_of_other_net_spins_above_it_unrelaxed_eV": {"3 μB": 3.92}}, "top_of_the_host's_phonon_bands_in_r²SCAN": "809 cm⁻¹, from the force constants of a perfect cell of 170 sites. Those lack the long-range field of the longest longitudinal optical waves, which may lie higher, or in a gap. Without that field a gap among the optical bands can also close, and a mode in it then isn't listed.", "local_modes": [{"r²SCAN_wavenumber_cm⁻¹": 1281, "degeneracy": 1, "lies": "58% above the host's phonon bands", "motion": "It mainly stretches O#2–N#1.", "shares_of_its_kinetic_energy": {"N#1": 0.59, "O#2": 0.37, "O#3": 0.04}, "moves_for_a_longest_of_1": {"N#1": "0.16 0.14 0.98", "O#2": "0.12 -0.22 -0.69", "O#3": "-0.20 0.06 -0.11"}, "changes_of_bonds_with_those_moves": {"N#1–O#2": 1.61, "N#1–O#3": 0.27, "N#1–Ga#4": -0.78}, "isotopes_in_r²SCAN": [{"change": "¹⁵N in place of ¹⁴N at N#1", "wavenumber_cm⁻¹": 1256, "shift_cm⁻¹": -25.2}, {"change": "¹⁸O in place of ¹⁶O at O#2", "wavenumber_cm⁻¹": 1255, "shift_cm⁻¹": -25.9}], "by_method_cm⁻¹": {"r²SCAN": 1281, "HSE06": 1345, "PBEsol": 1265, "RPBE": 1224}, "methods'_range_as_%_of_their_mean": 9.5}, {"r²SCAN_wavenumber_cm⁻¹": 945, "degeneracy": 1, "lies": "17% above the host's phonon bands", "shares_of_its_kinetic_energy": {"N#1": 0.65, "O#3": 0.21, "O#2": 0.09}, "moves_for_a_longest_of_1": {"N#1": "0.94 -0.34 0.03", "O#2": "-0.20 0.16 0.24", "O#3": "-0.48 0.13 -0.21"}, "changes_of_bonds_with_those_moves": {"N#1–O#2": -0.69, "N#1–O#3": 1.48, "N#1–Ga#4": -0.76}, "isotopes_in_r²SCAN": [{"change": "¹⁵N in place of ¹⁴N at N#1", "wavenumber_cm⁻¹": 924, "shift_cm⁻¹": -20.4}, {"change": "¹⁸O in place of ¹⁶O at O#3", "wavenumber_cm⁻¹": 934, "shift_cm⁻¹": -11.0}], "by_method_cm⁻¹": {"r²SCAN": 945, "HSE06": 1084, "PBEsol": 957, "RPBE": 852}, "methods'_range_as_%_of_their_mean": 24.3}], "light_atoms_in_r²SCAN": [{"atom": "N#1", "neighbours_Å": {"O#2": 1.296, "O#3": 1.387, "Ga#4": 2.001}, "principal_axes": [{"axis": "-0.26 -0.07 -0.96", "force_constant_eV/Å²": 55.6, "own_wavenumber_cm⁻¹": 1039, "quartiles_cm⁻¹": [620, 1280, 1280]}, {"axis": "0.92 -0.32 -0.23", "force_constant_eV/Å²": 31.6, "own_wavenumber_cm⁻¹": 783, "quartiles_cm⁻¹": [400, 940, 940]}, {"axis": "-0.30 -0.94 0.15", "force_constant_eV/Å²": 4.65, "own_wavenumber_cm⁻¹": 301, "quartiles_cm⁻¹": [150, 300, 350]}]}], "bonds_by_method_Å": {"N#1–O#2": {"r²SCAN": 1.296, "HSE06": 1.289, "PBEsol": 1.296, "RPBE": 1.304}}, "host_crystal": {"primitive_cell_Å": ["0.0000 3.0398 0.0000", "-1.3888 0.0000 5.6410", "6.1283 -1.5199 0.0022"], "supercell_matrices": {"80 sites": [[-1, 1, -1], [2, 0, -1], [-3, -1, -1]]}}, "run_times": ["r²SCAN relaxation, force constants and local modes, in VASP, in the small cell (81 atoms): 6,364 s on 16 vCPUs (AMD EPYC).", "HSE06 relaxation and displacements, in VASP, in the small cell (81 atoms): 7,889 s on 32 vCPUs (AMD EPYC).", "PBEsol relaxation and displacements, in VASP, in the small cell (81 atoms): 778 s on 16 vCPUs (AMD EPYC).", "RPBE relaxation and displacements, in VASP, in the small cell (81 atoms): 2,072 s on 16 vCPUs (AMD EPYC).", "r²SCAN single point at another spin, in VASP, in the small cell (81 atoms): 264 s on 16 vCPUs (AMD EPYC)."]}